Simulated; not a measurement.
{"series": "Wet etching by HF₂⁻ with NH₄⁺, with 3 further water molecules: M(OH)₃–OM(OH)₃", "what_changes": "the element M", "about": "These values are gathered from the members' own records, and the series may have further members that aren't given here. A pair of members is compared in the methods that have both. The methods disagree on it if two put it in opposite orders, each by more than any stated margin, and it's otherwise too close to tell if one is within that margin. Signs are counted likewise. A percentage is null where the mean size is within the margin. Agreement between methods doesn't show that they're right.", "quantities": [{"quantity": "the free-energy barrier at 25 °C, in kJ/mol, as the largest rise from the separate reactants, their complex or an intermediate", "methods_and_checks": ["Each cluster is a free molecule, whose name gives the bond that breaks after a dash, or as atoms 1 and 2 of its SMILES, and one step's rate isn't a film's etch rate. The functionals' values are def2-TZVPD single points by PySCF 2.15.1, in SMD water unless another continuum is named, on B3LYP-D4's structures, which a learned potential proposed, and with B3LYP-D4's vibrations. Any CCSD(T) is Psi4 1.11's DLPNO, with MP2's correction to the basis limit and ωB97M-V's solvation. The separate reactants are the cluster alone, and the etchant with its waters, each at 1 mol/L but for water, which is pure. Every method's barrier is along the path whose top is the lowest found by ωB97M-V, though it may start from a minimum beside that path, and every method's highest free energy is on that same path, which needn't be the lowest by the other methods. These calculations missed their check against measurements. ωB97M-V's barriers are 13 kJ/mol (17%) off on average for molecules in water, and order 49 of 53 clearly different pairs rightly, but its differences are about as far off as the measured ones are large. Against films' etch rates it's 27 kJ/mol (30%) off for Si, Ge and their compounds, and 44 (54%) too low for metals' oxides. It orders only 24 of 35 clear pairs of films rightly, and wrongly makes nitride faster than silica in dilute HF, and Ge slower than Si in H₂O₂.", "The etchant's parts start together, and the cost of bringing them together from a dilute bath is left out.", {"for": ["Sn(OH)₃–OSn(OH)₃", "Ti(OH)₃–OTi(OH)₃", "Zr(OH)₃–OZr(OH)₃", "Hf(OH)₃–OHf(OH)₃"], "about": "A metal starts with at most four neighbours here, fewer than it has in many solids, and so may react far more easily than its film. Its levels include its uptake of water, which is taken to be fast, so they aren't like for like with a nonmetal's. It can take up only the case's own few waters, which it shares with any second metal, so it may still have too few."}], "members": [{"member": "Si(OH)₃–OSi(OH)₃", "note": "Associative. Its zero leaves out the coming together of HF₂⁻ and NH₄⁺ from a dilute bath, whose free energy is +11 kJ/mol by ωB97M-V at 1 mol/L, from three waters round each.", "ωB97M-V": 36.7, "PBE0-D3(BJ)": 47.6, "r²SCAN-D4": 45.0, "LC-ωPBE-D3(BJ)": 43.4, "ωB97M-V in C-PCM": 39.7}, {"member": "Ge(OH)₃–OGe(OH)₃", "note": "Associative. Its zero leaves out the coming together of HF₂⁻ and NH₄⁺ from a dilute bath, whose free energy is +11 kJ/mol by ωB97M-V at 1 mol/L, from three waters round each.", "ωB97M-V": 20.7, "PBE0-D3(BJ)": 25.4, "r²SCAN-D4": 22.6, "LC-ωPBE-D3(BJ)": 27.1, "ωB97M-V in C-PCM": 21.0}, {"member": "Sn(OH)₃–OSn(OH)₃", "note": "Binding first. Its zero leaves out the coming together of HF₂⁻ and NH₄⁺ from a dilute bath, whose free energy is +11 kJ/mol by ωB97M-V at 1 mol/L, from three waters round each.", "ωB97M-V": 49.7, "PBE0-D3(BJ)": 46.9, "r²SCAN-D4": 53.7, "LC-ωPBE-D3(BJ)": 52.9, "ωB97M-V in C-PCM": 49.0}, {"member": "Ti(OH)₃–OTi(OH)₃", "note": "Binding first. Its zero leaves out the coming together of HF₂⁻ and NH₄⁺ from a dilute bath, whose free energy is +11 kJ/mol by ωB97M-V at 1 mol/L, from three waters round each. Its record lists a doubt.", "ωB97M-V": 59.3, "PBE0-D3(BJ)": 42.8, "r²SCAN-D4": 51.1, "LC-ωPBE-D3(BJ)": 44.5}, {"member": "Zr(OH)₃–OZr(OH)₃", "note": "Binding first. Its zero leaves out the coming together of HF₂⁻ and NH₄⁺ from a dilute bath, whose free energy is +11 kJ/mol by ωB97M-V at 1 mol/L, from three waters round each.", "ωB97M-V": 47.7, "PBE0-D3(BJ)": 40.6, "r²SCAN-D4": 43.6, "LC-ωPBE-D3(BJ)": 47.5, "ωB97M-V in C-PCM": 63.1}, {"member": "Hf(OH)₃–OHf(OH)₃", "note": "Binding first. Its zero leaves out the coming together of HF₂⁻ and NH₄⁺ from a dilute bath, whose free energy is +11 kJ/mol by ωB97M-V at 1 mol/L, from three waters round each.", "ωB97M-V": 52.7, "PBE0-D3(BJ)": 50.9, "r²SCAN-D4": 47.0, "LC-ωPBE-D3(BJ)": 52.1, "ωB97M-V in C-PCM": 53.6}]}, {"quantity": "the path's highest free energy above the separate reactants at 25 °C, in kJ/mol", "methods_and_checks": ["Each cluster is a free molecule, whose name gives the bond that breaks after a dash, or as atoms 1 and 2 of its SMILES, and one step's rate isn't a film's etch rate. The functionals' values are def2-TZVPD single points by PySCF 2.15.1, in SMD water unless another continuum is named, on B3LYP-D4's structures, which a learned potential proposed, and with B3LYP-D4's vibrations. Any CCSD(T) is Psi4 1.11's DLPNO, with MP2's correction to the basis limit and ωB97M-V's solvation. The separate reactants are the cluster alone, and the etchant with its waters, each at 1 mol/L but for water, which is pure. Every method's barrier is along the path whose top is the lowest found by ωB97M-V, though it may start from a minimum beside that path, and every method's highest free energy is on that same path, which needn't be the lowest by the other methods. These calculations missed their check against measurements. ωB97M-V's barriers are 13 kJ/mol (17%) off on average for molecules in water, and order 49 of 53 clearly different pairs rightly, but its differences are about as far off as the measured ones are large. Against films' etch rates it's 27 kJ/mol (30%) off for Si, Ge and their compounds, and 44 (54%) too low for metals' oxides. It orders only 24 of 35 clear pairs of films rightly, and wrongly makes nitride faster than silica in dilute HF, and Ge slower than Si in H₂O₂.", "The etchant's parts start together, and the cost of bringing them together from a dilute bath is left out.", {"for": ["Sn(OH)₃–OSn(OH)₃", "Ti(OH)₃–OTi(OH)₃", "Zr(OH)₃–OZr(OH)₃", "Hf(OH)₃–OHf(OH)₃"], "about": "A metal starts with at most four neighbours here, fewer than it has in many solids, and so may react far more easily than its film. Its levels include its uptake of water, which is taken to be fast, so they aren't like for like with a nonmetal's. It can take up only the case's own few waters, which it shares with any second metal, so it may still have too few."}], "members": [{"member": "Si(OH)₃–OSi(OH)₃", "ωB97M-V": 35.3, "PBE0-D3(BJ)": 38.2, "r²SCAN-D4": 33.2, "LC-ωPBE-D3(BJ)": 43.4, "ωB97M-V in C-PCM": 36.1}, {"member": "Ge(OH)₃–OGe(OH)₃", "ωB97M-V": 20.7, "PBE0-D3(BJ)": 22.0, "r²SCAN-D4": 14.9, "LC-ωPBE-D3(BJ)": 27.1, "ωB97M-V in C-PCM": 16.9}, {"member": "Sn(OH)₃–OSn(OH)₃", "ωB97M-V": -79.0, "PBE0-D3(BJ)": -57.8, "r²SCAN-D4": -92.5, "LC-ωPBE-D3(BJ)": -69.9, "ωB97M-V in C-PCM": -89.8}, {"member": "Ti(OH)₃–OTi(OH)₃", "ωB97M-V": 6.0, "PBE0-D3(BJ)": 19.7, "r²SCAN-D4": -1.2, "LC-ωPBE-D3(BJ)": 14.5, "ωB97M-V in C-PCM": 0.0}, {"member": "Zr(OH)₃–OZr(OH)₃", "ωB97M-V": -55.5, "PBE0-D3(BJ)": -37.4, "r²SCAN-D4": -58.1, "LC-ωPBE-D3(BJ)": -52.1, "ωB97M-V in C-PCM": -92.7}, {"member": "Hf(OH)₃–OHf(OH)₃", "ωB97M-V": -77.7, "PBE0-D3(BJ)": -56.9, "r²SCAN-D4": -78.9, "LC-ωPBE-D3(BJ)": -77.0}]}]}